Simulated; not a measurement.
{"material": "P6₄22 TaSi₂(10-11) on I4₁/a NbO₂(101)", "family": "metals on semiconductors and insulators", "design": {"substrate": "NbO2", "film": "TaSi2", "fit": 1}, "method": "One abrupt interface between two stoichiometric slabs in vacuum, at 0 K, with the film strained to the substrate. Indices are on the axes of each space group's standard setting. Each crystal was relaxed beforehand in r²SCAN+rVV10 in VASP. The learned potential PET-MAD ranked its faces and endings, and with D3 chose the arrangement, and but for magnetic metals and some other magnets set the film's thinning and inner displacements and each slab's far face, which DFT holds as they are. r²SCAN+rVV10 in our DFT code (PAW, 480 eV, dipole correction) relaxed up to 6 Å on each side of the interface, and the same atoms of each slab alone, for up to three pairs of endings. The values are those of the pair with the highest work of separation less the cost of its two cuts, which is the potential's less what the bare slabs gain in DFT. Band edges are those of the unstrained bulk crystals in HSE06, plus any spin–orbit shift from r²SCAN in VASP, lined up by the atoms' potentials in each slab's middle, and followed to the interface along any field there.", "check_against_measurements": {"summary": "The barriers were compared with published measurements on 249 pairs, whatever face was measured and with a pair's two barriers related by its measured gap, and were 0.45 eV off for electrons and 0.53 for holes (root mean square), with the largest misses on wide gaps. Their differences between two substrates under one metal beat predicting none, though for electrons only narrowly without the gaps of over 5 eV, but those between two metals on one substrate didn't: they were 0.44 eV off against 0.38, though 70% of those measured at 0.2 eV or more had the right sign. The works were compared with those of 62 pairs, mostly from liquid drops on ceramics or glass and then raised by 28% (the median by which the solid metals' calculated surface energies exceed their liquids' measured surface tensions), and were 0.76 J/m² too high on average, most of all on nitrides, SiC and diamond, and their differences were worse than predicting none (1.04 against 0.54 J/m²). The dipole is unchecked. Where two metals' barriers were calculated to differ by 0.65 eV or more, the measured difference was typically a third of that, so a ranking of metals is the calculation's, and may not hold in real contacts. The 25 electron barriers that were calculated at 0.6 eV or less, with 1.5 eV or more for holes, were 0.5 eV too low on average. About a fifth of the library was added after this comparison: most of its magnets, ordered alloys and semimetals, every crystal of over 24 atoms, and those with Pr, Nd or a noble gas. Eleven electron barriers with those metals, seven of them Cr's, were then 0.77 eV off, or 0.43 without Cr on BN, which was 2.2 eV too low. Three more were stopped unfinished.", "properties": {"electron barrier": {"bar": "missed, with an error in a change of substrate of 0.63 eV, against a bar of 0.40 and 1.31 for predicting no change", "least_change_taken_as_resolved": "0.65 eV"}, "hole barrier": {"bar": "missed, with an error in a change of substrate of 0.80 eV, against a bar of 0.40 and 1.71 for predicting no change", "least_change_taken_as_resolved": "0.8 eV"}}, "failed": {"a barrier's change between two metals on one substrate": "an error of 0.44 eV, against a bar of 0.40 and 0.38 for predicting no change", "work of separation": "an error in a change of 1.04 J/m², against a bar of 0.45 and 0.54 for predicting no change"}}, "known_limit": "Against measurements of liquid metals on crystals with a gap, this method's works of separation did worse than predicting no change. They are those of ideal, clean faces, and can be many times the measured ones, above all on diamond, SiC and nitrides. Our DFT code often warns that a k-mesh, which is shifted off Γ, lacks the crystal's symmetry. For 107 bulk crystals with that warning, the HSE06 gaps were within 0.1 eV of VASP's. Its effect on the slabs is untested.", "warnings": ["Only those faces of NbO₂ that have small cells were tried, so it may have one of lower energy.", "Nothing tests how far the two crystals would react in time, or whether this interface could be grown. Other faces, endings or oxygen contents can give very different values."], "caution": "Some of these results are doubtful; see the notes after them.", "substrate": {"formula": "NbO2", "space_group": "I4_1/a", "lattice_lengths_A": [13.685, 13.685, 5.986], "face": "(101)", "cells_in_the_ending": 1, "outer_planes_before_relaxing": "O₂, Nb₂O₄ at 0.8 Å, Nb₂ at 1.0 Å, O₄ at 1.5 Å (the cut goes through a plane of O₃, and leaves it partly filled, with O₂)", "on_the_relaxed_bare_face": "each element's outermost atom lies at a depth of 0.0 Å for O and 1.2 Å for Nb", "hse06_gap_eV": 1.52, "r2scan_rvv10_gap_without_spin_orbit_coupling_eV": 0.72, "spin_orbit_coupling_included": true, "bare_ionisation_energy_eV": 4.75, "bare_electron_affinity_eV": 3.23}, "film": {"formula": "TaSi2", "space_group": "P6_422", "lattice_lengths_A": [4.767, 4.767, 6.553], "face": "(10-11)", "cells_in_the_ending": 1, "outer_planes_before_relaxing": "Si, TaSi at 0.5 Å, Ta at 1.1 Å, TaSi at 1.7 Å", "on_the_relaxed_bare_face": "each element's outermost atom lies at a depth of 0.0 Å for Si and 0.6 Å for Ta", "note": "The lattice lengths are the unstrained crystal's, and the bare levels the strained film's.", "bare_work_function_eV": 4.54}, "fit": "3 cells of TaSi₂(10-11) on 1 of NbO₂(101), with [01-1-1] along [1-1-1], in 102.2 Å² and 348 atoms; the film is strained by −3.6% and −4.3% in the plane and +1.8% along its normal", "values": {"electron_barrier_eV": 0.4, "hole_barrier_eV": 1.12, "work_of_separation_J_per_m2": 1.57, "shortest_distance_across_A": 1.75, "interface_dipole_eV": 0.91}, "standard_errors": {"electron_barrier_eV": 0.2, "hole_barrier_eV": 0.2, "interface_dipole_eV": 0.2}, "definitions": {"electron_barrier_eV": "The substrate's conduction edge less the Fermi level.", "hole_barrier_eV": "The Fermi level less the substrate's valence edge.", "work_of_separation_J_per_m2": "The energy to part the interface into two relaxed slabs, with the film still strained.", "shortest_distance_across_A": "The shortest distance between an atom of the substrate and one of the film.", "interface_dipole_eV": "How far joining raises the film's levels against the substrate's, from where a common vacuum level puts them.", "standard_errors": "Rough allowances for tied endings, a field in a slab, charge in r²SCAN's bands or a semimetal's gap on the k-mesh. They aren't statistical, and leave out the method's own error."}, "search": ["the learned potential PET-MAD, with D3's dispersion, relaxed 96 placings of 3 pairs of endings, and has a work of separation of 1.76 J/m² for this one", "NbO₂ ends, before relaxing and in one cell of its face, in O₂, Nb₂O₄ at 0.8 Å, Nb₂ at 1.0 Å, O₄ at 1.5 Å (the cut goes through a plane of O₃, and leaves it partly filled, with O₂)", "TaSi₂ ends, before relaxing and in one cell of its face, in Si, TaSi at 0.5 Å, Ta at 1.1 Å, TaSi at 1.7 Å", "TaSi₂ is chiral, and the search may have laid it in either hand"], "other_endings": ["in the same DFT with TaSi₂ ending in Si, Si at 0.7 Å, TaSi at 1.2 Å, Ta at 1.8 Å (the cut goes through a plane of Si₂, and leaves it partly filled, with Si), which ranks 0.13 J/m² behind: electron barrier 0.39 eV, hole barrier 1.12 eV, dipole +0.98 eV and work of separation 1.28 J/m², with a bare work function of 4.61 eV for TaSi₂ and Si–O nearest across (its joined cell's furthest atom, of Si, moved 2.34 Å; less sure, for charge in r²SCAN's own bands, states deep in a bare slab's gap and a rearranged joined cell)", "in the same DFT with TaSi₂ ending in Si₂, Si at 0.7 Å, TaSi at 1.2 Å, Ta at 1.8 Å, which ranks 0.20 J/m² behind: electron barrier 0.44 eV, hole barrier 1.07 eV, dipole +1.41 eV and work of separation 1.35 J/m², with a bare work function of 5.08 eV for TaSi₂ and Si–O nearest across (its joined cell's furthest atom, of Nb, moved 0.81 Å; less sure, for charge in r²SCAN's own bands and states deep in a bare slab's gap)"], "bonding": "shortest distance across 1.75 Å (Si–O, the film's atom first); contacts within 1.17 times their covalent radii and 0.7 Å of both atoms' shortest: Si–O 2.0 per nm² at 1.75–1.79 Å, Ta–O 6.8 per nm² at 2.15–2.47 Å, Si–Nb 5.9 per nm² at 2.53–3.14 Å, Ta–Nb 3.9 per nm² at 2.72–3.42 Å", "structure": {"cell_A": [[10.129, 0.0, 0.0], [0.884, 10.091, 0.0], [0.0, 0.0, 56.0]], "symbols": "O O Nb O O O O Nb Nb Nb O O O O Nb O O O O Nb Nb Nb O O O O Nb Nb Nb O O O O Nb O O O O Nb Nb Nb O O O O Nb O O O O Nb O O O O Nb Nb Nb O O O O Nb O O O O Nb Nb Nb O O O O Nb Nb Nb O O O O Nb O O O O Nb Nb Nb O O O O Nb O O O O Nb O O O O Nb Nb Nb O O O O Nb O O O O Nb Nb Nb O O O O Nb Nb Nb O O O O Nb O O O O Nb Nb Nb O O O O Nb O O O O Nb O O O O Nb Nb Nb O O O O Nb O O O O Nb Nb Nb O O O O Nb Nb Nb O O O O Nb O O O O Nb Nb Nb O O O O Nb O O O O Nb O O O O Nb Nb Nb O O O O Nb O O O O Nb Nb Nb O O O O Nb Nb Nb O O O O Nb O O O O Nb Nb Nb O O O O Nb O O Si Si Si Si Ta Ta Ta Si Si Si Si Si Si Ta Ta Ta Si Si Si Si Si Si Ta Ta Ta Si Si Si Si Si Si Ta Ta Ta Si Si Si Si Si Si Ta Ta Ta Si Si Si Si Si Si Ta Ta Ta Si Si Si Si Si Si Ta Ta Ta Si Si Si Si Si Si Ta Ta Ta Si Si Si Si Si Si Ta Ta Ta Si Si Si Si Si Si Ta Ta Ta Si Si Si Si Si Si Ta Ta Ta Si Si Si Si Si Si Ta Ta Ta Si Si", "substrate_atoms": 240, "positions_from_the_learned_potential_A": [[6.45, 8.14, 7.12], [0.94, 3.19, 7.13], [2.05, 4.2, 8.21], [6.2, 5.37, 7.83], [8.22, 3.2, 7.83], [0.71, 0.34, 7.82], [3.57, 8.2, 7.82], [7.59, 9.23, 8.1], [9.63, 1.87, 8.07], [5.02, 6.9, 8.08], [0.81, 7.72, 8.62], [5.43, 2.7, 8.61], [8.15, 0.49, 8.3], [3.5, 5.51, 8.36], [6.8, 3.91, 8.9], [8.26, 7.81, 9.21], [5.3, 0.01, 9.05], [2.73, 2.77, 9.25], [0.69, 5.03, 9.24], [2.17, 8.96, 8.86], [4.08, 1.42, 9.54], [9.59, 6.47, 9.6], [10.16, 2.32, 9.9], [5.5, 7.43, 9.91], [2.61, 0.04, 10.0], [8.08, 5.12, 10.04], [8.61, 1.06, 10.42], [4.17, 5.98, 10.45], [6.91, 8.74, 10.59], [7.34, 2.48, 10.56], [5.44, 4.58, 10.59], [2.69, 7.57, 10.62], [0.85, 9.59, 10.62], [1.38, 3.6, 10.8], [4.71, 1.99, 11.28], [10.17, 7.03, 11.39], [2.69, 4.85, 11.46], [8.25, 9.83, 11.49], [3.31, 0.56, 11.85], [8.63, 5.79, 11.88], [1.5, 8.33, 11.91], [5.5, 9.2, 12.03], [7.3, 7.23, 11.96], [9.99, 4.25, 12.05], [1.92, 2.04, 12.05], [6.03, 3.2, 12.21], [4.57, 6.53, 12.45], [9.2, 1.44, 12.45], [7.37, 4.43, 12.81], [2.74, 9.46, 12.84], [0.4, 2.7, 13.17], [4.51, 3.9, 13.31], [6.58, 1.63, 13.33], [10.12, 8.79, 13.35], [1.84, 6.77, 13.36], [5.82, 7.66, 13.45], [7.89, 0.07, 13.51], [3.07, 5.31, 13.53], [9.22, 6.12, 13.92], [3.71, 1.07, 13.93], [7.26, 8.97, 14.08], [1.72, 3.9, 14.17], [5.05, 2.31, 14.53], [6.58, 6.26, 14.68], [4.5, 8.53, 14.7], [0.94, 1.35, 14.73], [9.22, 3.36, 14.74], [10.45, 7.25, 14.85], [3.07, 9.98, 14.89], [7.87, 4.72, 14.91], [8.46, 0.78, 15.3], [3.8, 5.79, 15.42], [1.75, 8.57, 15.44], [6.33, 3.49, 15.56], [7.8, 9.65, 15.95], [2.47, 4.38, 15.97], [5.23, 7.11, 16.0], [5.57, 0.91, 16.12], [3.72, 2.92, 16.12], [1.04, 5.83, 16.16], [9.09, 8.1, 16.18], [9.74, 1.97, 16.33], [2.94, 0.38, 16.68], [8.42, 5.39, 16.78], [0.96, 3.2, 16.92], [6.46, 8.24, 16.94], [2.47, 9.05, 17.32], [6.9, 4.21, 17.35], [9.86, 6.7, 17.4], [3.71, 7.59, 17.49], [5.56, 5.58, 17.5], [8.21, 2.65, 17.53], [0.15, 0.37, 17.54], [4.26, 1.57, 17.68], [2.8, 4.9, 18.01], [8.3, 9.93, 18.04], [5.61, 2.81, 18.3], [0.97, 7.84, 18.33], [8.76, 1.08, 18.66], [2.74, 2.28, 18.8], [4.81, 0.01, 18.81], [8.35, 7.17, 18.84], [10.2, 5.15, 18.85], [4.05, 6.04, 18.94], [7.0, 8.54, 18.99], [1.3, 3.69, 19.02], [7.45, 4.5, 19.4], [2.82, 9.54, 19.42], [5.49, 7.35, 19.56], [10.08, 2.28, 19.66], [3.28, 0.68, 20.01], [4.82, 4.64, 20.16], [2.74, 6.91, 20.18], [10.19, 9.82, 20.22], [7.45, 1.74, 20.22], [8.68, 5.63, 20.34], [1.31, 8.36, 20.37], [6.11, 3.1, 20.39], [7.58, 9.25, 20.78], [2.03, 4.17, 20.9], [10.11, 6.95, 20.92], [4.56, 1.87, 21.04], [6.03, 8.03, 21.43], [0.7, 2.76, 21.45], [3.46, 5.49, 21.49], [4.69, 9.38, 21.6], [1.95, 1.3, 21.61], [9.4, 4.21, 21.64], [7.32, 6.48, 21.66], [7.97, 0.35, 21.81], [2.06, 8.85, 22.17], [6.65, 3.77, 22.26], [9.32, 1.58, 22.41], [4.69, 6.62, 22.42], [0.7, 7.43, 22.81], [5.13, 2.59, 22.83], [8.09, 5.08, 22.89], [1.94, 5.97, 22.98], [3.79, 3.95, 22.99], [6.44, 1.03, 23.01], [9.4, 8.84, 23.03], [3.37, 10.04, 23.17], [1.04, 3.28, 23.5], [6.53, 8.31, 23.53], [3.84, 1.19, 23.78], [9.34, 6.22, 23.81], [7.88, 9.55, 24.14], [0.97, 0.66, 24.28], [3.93, 8.48, 24.29], [6.58, 5.55, 24.32], [8.43, 3.53, 24.33], [2.28, 4.42, 24.42], [5.24, 6.92, 24.48], [9.67, 2.07, 24.5], [5.68, 2.88, 24.88], [1.05, 7.92, 24.9], [3.72, 5.73, 25.05], [8.31, 0.66, 25.14], [2.4, 9.15, 25.49], [3.05, 3.02, 25.65], [0.97, 5.29, 25.66], [8.42, 8.2, 25.7], [5.69, 0.12, 25.7], [6.91, 4.01, 25.82], [9.67, 6.74, 25.85], [4.34, 1.48, 25.87], [5.81, 7.63, 26.27], [0.26, 2.55, 26.39], [8.34, 5.33, 26.4], [2.79, 0.25, 26.52], [4.26, 6.41, 26.92], [9.07, 1.14, 26.94], [1.69, 3.87, 26.97], [2.92, 7.76, 27.09], [1.07, 9.77, 27.09], [7.64, 2.59, 27.13], [5.56, 4.86, 27.14], [7.09, 8.82, 27.3], [10.42, 7.23, 27.65], [4.88, 2.15, 27.74], [8.43, 10.05, 27.89], [2.92, 5.0, 27.91], [9.07, 5.81, 28.29], [3.37, 0.96, 28.31], [6.32, 3.46, 28.37], [10.3, 4.35, 28.46], [2.02, 2.33, 28.47], [5.56, 9.5, 28.5], [7.63, 7.22, 28.51], [1.61, 8.42, 28.65], [9.33, 1.63, 28.96], [4.78, 6.7, 29.01], [3.0, 9.64, 29.24], [7.57, 4.63, 29.27], [6.11, 7.93, 29.64], [10.23, 9.16, 29.82], [2.19, 6.84, 29.75], [4.87, 3.94, 29.81], [6.66, 1.93, 29.88], [0.45, 2.76, 29.83], [3.47, 5.28, 29.94], [7.86, 0.43, 30.06], [3.91, 1.35, 30.38], [9.44, 6.35, 30.33], [1.95, 4.05, 30.51], [7.42, 9.11, 30.71], [0.7, 7.55, 30.98], [1.19, 1.33, 31.01], [9.33, 3.67, 31.1], [6.56, 6.57, 31.19], [4.85, 8.55, 31.31], [5.18, 2.5, 31.39], [7.89, 5.21, 31.24], [3.53, 10.01, 31.29], [4.03, 5.98, 31.75], [8.55, 0.97, 31.96], [6.63, 3.77, 31.95], [2.07, 8.71, 31.89], [2.48, 4.68, 32.3], [8.15, 9.6, 32.54], [10.05, 2.25, 32.37], [1.3, 6.16, 32.57], [9.59, 8.32, 32.53], [5.89, 1.04, 32.55], [3.96, 3.39, 32.83], [5.14, 7.14, 32.85], [8.76, 5.81, 32.88], [3.14, 0.69, 33.03], [6.82, 8.11, 33.45], [1.31, 3.27, 33.09], [7.5, 4.43, 33.73], [2.33, 9.69, 33.67], [4.62, 1.87, 34.03], [9.01, 3.12, 34.1], [0.14, 0.89, 34.05], [3.84, 7.83, 34.0], [5.8, 5.7, 34.01], [9.94, 6.87, 34.08], [1.16, 8.35, 34.88], [6.35, 3.03, 34.79], [4.25, 3.21, 48.81], [6.05, 4.92, 48.88], [2.97, 0.69, 48.25], [7.34, 2.93, 47.8], [2.35, 4.58, 47.6], [0.95, 1.91, 47.07], [5.2, 4.14, 46.44], [3.37, 2.4, 46.44], [2.9, 9.88, 45.97], [1.28, 3.72, 45.3], [6.2, 2.03, 45.3], [6.99, 4.3, 44.66], [4.23, 3.19, 44.17], [2.33, 1.52, 44.08], [4.97, 5.52, 43.53], [2.11, 4.42, 42.96], [0.29, 2.68, 42.88], [6.01, 3.39, 42.4], [1.28, 0.61, 41.77], [3.1, 2.28, 41.74], [3.89, 4.54, 41.11], [1.13, 3.47, 40.65], [6.31, 5.16, 40.57], [4.97, 2.42, 40.01], [2.09, 1.32, 39.43], [7.34, 2.91, 39.33], [2.94, 3.65, 38.91], [5.29, 4.26, 38.29], [10.13, 2.53, 38.22], [3.93, 1.49, 37.66], [8.24, 3.71, 37.1], [6.33, 2.1, 36.85], [1.86, 2.74, 36.54], [6.11, 4.95, 35.96], [4.13, 3.38, 36.02], [3.03, 0.56, 35.56], [8.22, 9.94, 48.81], [9.13, 1.56, 48.88], [6.94, 7.41, 48.25], [1.18, 9.65, 47.8], [5.43, 1.22, 47.6], [4.92, 8.64, 47.07], [8.28, 0.78, 46.44], [7.34, 9.12, 46.44], [5.98, 6.52, 45.97], [4.36, 0.36, 45.3], [10.17, 8.75, 45.3], [10.08, 0.93, 44.66], [8.19, 9.91, 44.17], [6.29, 8.25, 44.08], [8.05, 2.15, 43.53], [5.19, 1.05, 42.96], [4.26, 9.4, 42.88], [9.09, 0.02, 42.4], [5.25, 7.34, 41.77], [7.07, 9.01, 41.74], [6.97, 1.18, 41.11], [4.22, 0.1, 40.65], [9.38, 1.79, 40.55], [8.93, 9.15, 39.99], [6.1, 8.08, 39.43], [1.15, 9.66, 39.32], [6.03, 0.33, 38.86], [8.33, 0.82, 38.14], [4.0, 9.28, 38.23], [7.91, 8.19, 37.63], [1.16, 0.36, 37.13], [10.32, 8.76, 36.81], [5.91, 9.5, 36.55], [9.29, 1.52, 35.85], [7.27, 0.11, 35.36], [7.49, 7.92, 35.07], [1.17, 6.57, 48.81], [2.97, 8.29, 48.88], [10.02, 4.05, 48.25], [4.26, 6.29, 47.8], [9.4, 7.95, 47.6], [8.0, 5.27, 47.07], [2.11, 7.5, 46.44], [10.42, 5.76, 46.44], [9.06, 3.15, 45.97], [8.33, 7.08, 45.3], [3.12, 5.39, 45.3], [3.91, 7.66, 44.66], [1.14, 6.55, 44.17], [9.37, 4.88, 44.08], [1.89, 8.88, 43.53], [9.16, 7.78, 42.96], [7.34, 6.04, 42.88], [2.92, 6.75, 42.4], [8.33, 3.98, 41.77], [10.15, 5.65, 41.74], [0.81, 7.91, 41.11], [8.2, 6.83, 40.65], [3.21, 8.53, 40.57], [1.89, 5.79, 40.0], [9.14, 4.68, 39.43], [4.29, 6.34, 39.37], [9.96, 7.05, 38.82], [2.15, 7.61, 38.24], [7.08, 5.95, 38.23], [0.84, 4.84, 37.72], [5.18, 7.14, 37.03], [3.27, 5.47, 37.17], [8.92, 6.06, 36.46], [3.05, 8.24, 35.96], [1.42, 5.64, 35.58], [9.94, 3.94, 35.34]], "relaxed_positions_A": [[6.45, 8.14, 7.12], [0.94, 3.19, 7.13], [2.05, 4.2, 8.21], [6.2, 5.37, 7.83], [8.22, 3.2, 7.83], [0.71, 0.34, 7.82], [3.57, 8.2, 7.82], [7.59, 9.23, 8.1], [9.63, 1.87, 8.07], [5.02, 6.9, 8.08], [0.81, 7.72, 8.62], [5.43, 2.7, 8.61], [8.15, 0.49, 8.3], [3.5, 5.51, 8.36], [6.8, 3.91, 8.9], [8.26, 7.81, 9.21], [5.3, 0.01, 9.05], [2.73, 2.77, 9.25], [0.69, 5.03, 9.24], [2.17, 8.96, 8.86], [4.08, 1.42, 9.54], [9.59, 6.47, 9.6], [10.16, 2.32, 9.9], [5.5, 7.43, 9.91], [2.61, 0.04, 10.0], [8.08, 5.12, 10.04], [8.61, 1.06, 10.42], [4.17, 5.98, 10.45], [6.91, 8.74, 10.59], [7.34, 2.48, 10.56], [5.44, 4.58, 10.59], [2.69, 7.57, 10.62], [0.85, 9.59, 10.62], [1.38, 3.6, 10.8], [4.71, 1.99, 11.28], [10.17, 7.03, 11.39], [2.69, 4.85, 11.46], [8.25, 9.83, 11.49], [3.31, 0.56, 11.85], [8.63, 5.79, 11.88], [1.5, 8.33, 11.91], [5.5, 9.2, 12.03], [7.3, 7.23, 11.96], [9.99, 4.25, 12.05], [1.92, 2.04, 12.05], [6.03, 3.2, 12.21], [4.57, 6.53, 12.45], [9.2, 1.44, 12.45], [7.37, 4.43, 12.81], [2.74, 9.46, 12.84], [0.4, 2.7, 13.17], [4.51, 3.9, 13.31], [6.58, 1.63, 13.33], [10.12, 8.79, 13.35], [1.84, 6.77, 13.36], [5.82, 7.66, 13.45], [7.89, 0.07, 13.51], [3.07, 5.31, 13.53], [9.22, 6.12, 13.92], [3.71, 1.07, 13.93], [7.26, 8.97, 14.08], [1.72, 3.9, 14.17], [5.05, 2.31, 14.53], [6.58, 6.26, 14.68], [4.5, 8.53, 14.7], [0.94, 1.35, 14.73], [9.22, 3.36, 14.74], [10.45, 7.25, 14.85], [3.07, 9.98, 14.89], [7.87, 4.72, 14.91], [8.46, 0.78, 15.3], [3.8, 5.79, 15.42], [1.75, 8.57, 15.44], [6.33, 3.49, 15.56], [7.8, 9.65, 15.95], [2.47, 4.38, 15.97], [5.23, 7.11, 16.0], [5.57, 0.91, 16.12], [3.72, 2.92, 16.12], [1.04, 5.83, 16.16], [9.09, 8.1, 16.18], [9.74, 1.97, 16.33], [2.94, 0.38, 16.68], [8.42, 5.39, 16.78], [0.96, 3.2, 16.92], [6.46, 8.24, 16.94], [2.47, 9.05, 17.32], [6.9, 4.21, 17.35], [9.86, 6.7, 17.4], [3.71, 7.59, 17.49], [5.56, 5.58, 17.5], [8.21, 2.65, 17.53], [0.15, 0.37, 17.54], [4.26, 1.57, 17.68], [2.8, 4.9, 18.01], [8.3, 9.93, 18.04], [5.61, 2.81, 18.3], [0.97, 7.84, 18.33], [8.76, 1.08, 18.66], [2.74, 2.28, 18.8], [4.81, 0.01, 18.81], [8.35, 7.17, 18.84], [10.2, 5.15, 18.85], [4.05, 6.04, 18.94], [7.0, 8.54, 18.99], [1.3, 3.69, 19.02], [7.45, 4.5, 19.4], [2.82, 9.54, 19.42], [5.49, 7.35, 19.56], [10.08, 2.28, 19.66], [3.28, 0.68, 20.01], [4.82, 4.64, 20.16], [2.74, 6.91, 20.18], [10.19, 9.82, 20.22], [7.45, 1.74, 20.22], [8.68, 5.63, 20.34], [1.31, 8.36, 20.37], [6.11, 3.1, 20.39], [7.58, 9.25, 20.78], [2.03, 4.17, 20.9], [10.11, 6.95, 20.92], [4.56, 1.87, 21.04], [6.03, 8.03, 21.43], [0.7, 2.76, 21.45], [3.46, 5.49, 21.49], [4.69, 9.38, 21.6], [1.95, 1.3, 21.61], [9.4, 4.21, 21.64], [7.32, 6.48, 21.66], [7.97, 0.35, 21.81], [2.06, 8.85, 22.17], [6.65, 3.77, 22.26], [9.32, 1.58, 22.41], [4.69, 6.62, 22.42], [0.7, 7.43, 22.81], [5.13, 2.59, 22.83], [8.09, 5.08, 22.89], [1.94, 5.97, 22.98], [3.79, 3.95, 22.99], [6.44, 1.03, 23.01], [9.4, 8.84, 23.03], [3.37, 10.04, 23.17], [1.04, 3.28, 23.5], [6.53, 8.31, 23.53], [3.84, 1.19, 23.78], [9.34, 6.22, 23.81], [7.88, 9.55, 24.14], [0.97, 0.66, 24.28], [3.93, 8.48, 24.29], [6.58, 5.55, 24.32], [8.43, 3.53, 24.33], [2.28, 4.42, 24.42], [5.24, 6.92, 24.48], [9.67, 2.07, 24.5], [5.68, 2.88, 24.88], [1.05, 7.92, 24.9], [3.72, 5.73, 25.05], [8.31, 0.66, 25.14], [2.4, 9.15, 25.49], [3.05, 3.02, 25.65], [0.97, 5.29, 25.66], [8.42, 8.2, 25.7], [5.69, 0.12, 25.7], [6.91, 4.01, 25.82], [9.67, 6.74, 25.85], [4.34, 1.48, 25.87], [5.81, 7.63, 26.27], [0.26, 2.55, 26.39], [8.34, 5.33, 26.4], [2.79, 0.25, 26.52], [4.26, 6.41, 26.92], [9.07, 1.14, 26.94], [1.69, 3.87, 26.97], [2.92, 7.76, 27.09], [1.07, 9.77, 27.09], [7.64, 2.59, 27.13], [5.56, 4.86, 27.14], [7.09, 8.82, 27.3], [10.42, 7.23, 27.65], [4.88, 2.15, 27.74], [8.43, 10.05, 27.89], [2.92, 5.0, 27.91], [9.07, 5.81, 28.29], [3.37, 0.96, 28.31], [6.32, 3.46, 28.37], [10.3, 4.35, 28.46], [2.02, 2.33, 28.47], [5.56, 9.5, 28.5], [7.63, 7.22, 28.51], [1.61, 8.42, 28.65], [9.33, 1.64, 29.0], [4.79, 6.73, 29.02], [2.99, 9.63, 29.24], [7.62, 4.57, 29.28], [6.14, 7.96, 29.67], [10.18, 9.09, 29.78], [2.17, 6.84, 29.74], [4.87, 3.94, 29.83], [6.67, 1.9, 29.82], [0.43, 2.84, 29.82], [3.49, 5.32, 29.95], [7.82, 0.38, 30.04], [3.95, 1.34, 30.38], [9.46, 6.27, 30.33], [1.96, 4.11, 30.52], [7.41, 9.1, 30.79], [0.69, 7.53, 31.01], [1.23, 1.46, 30.89], [9.43, 3.51, 31.19], [6.62, 6.54, 31.22], [4.81, 8.54, 31.34], [5.18, 2.5, 31.37], [7.92, 5.19, 31.24], [3.43, 10.1, 31.32], [4.07, 5.96, 31.76], [8.66, 0.91, 31.77], [6.7, 3.71, 31.93], [2.02, 8.72, 31.86], [2.5, 4.7, 32.34], [8.13, 9.62, 32.67], [10.16, 1.99, 32.6], [1.31, 6.17, 32.59], [9.56, 8.32, 32.51], [5.98, 1.09, 32.44], [4.02, 3.33, 32.81], [5.1, 7.21, 32.86], [8.83, 5.75, 32.92], [3.28, 0.63, 33.07], [6.77, 8.12, 33.47], [1.38, 3.18, 33.0], [7.49, 4.47, 33.74], [2.44, 9.65, 33.64], [4.74, 1.79, 34.08], [9.03, 3.07, 34.06], [0.16, 0.82, 34.2], [3.74, 7.88, 33.98], [5.8, 5.69, 33.95], [9.88, 6.9, 34.14], [1.09, 8.33, 34.88], [6.32, 3.03, 34.7], [4.17, 3.17, 48.96], [5.97, 4.89, 49.04], [2.89, 0.65, 48.4], [7.26, 2.89, 47.95], [2.27, 4.55, 47.75], [0.87, 1.88, 47.23], [5.12, 4.1, 46.59], [3.29, 2.36, 46.59], [2.82, 9.84, 46.12], [1.2, 3.68, 45.45], [6.12, 1.99, 45.45], [6.91, 4.26, 44.81], [4.15, 3.15, 44.32], [2.25, 1.49, 44.23], [4.89, 5.48, 43.69], [2.03, 4.38, 43.12], [0.21, 2.64, 43.04], [5.93, 3.35, 42.55], [1.2, 0.58, 41.92], [3.02, 2.25, 41.9], [3.81, 4.51, 41.27], [1.06, 3.42, 40.79], [6.23, 5.11, 40.68], [4.88, 2.39, 40.15], [2.01, 1.27, 39.55], [7.25, 2.87, 39.43], [2.85, 3.62, 39.01], [5.18, 4.2, 38.36], [10.04, 2.48, 38.33], [3.84, 1.44, 37.75], [8.17, 3.62, 37.17], [6.24, 2.05, 36.97], [1.74, 2.72, 36.64], [6.02, 4.82, 36.01], [4.04, 3.26, 36.09], [2.99, 0.54, 35.65], [8.14, 9.9, 48.96], [9.05, 1.52, 49.04], [6.86, 7.38, 48.4], [1.1, 9.62, 47.95], [5.35, 1.19, 47.75], [4.84, 8.6, 47.23], [8.2, 0.74, 46.59], [7.26, 9.09, 46.59], [5.9, 6.48, 46.12], [4.28, 0.32, 45.45], [10.09, 8.72, 45.45], [10.0, 0.9, 44.81], [8.11, 9.88, 44.32], [6.21, 8.21, 44.23], [7.97, 2.12, 43.69], [5.11, 1.02, 43.12], [4.18, 9.37, 43.04], [9.01, -0.01, 42.55], [5.17, 7.31, 41.92], [6.99, 8.97, 41.9], [6.89, 1.14, 41.27], [4.15, 0.05, 40.78], [9.3, 1.73, 40.67], [8.83, 9.12, 40.13], [6.02, 8.03, 39.55], [1.07, 9.61, 39.4], [5.94, 0.29, 38.96], [8.24, 0.77, 38.25], [3.91, 9.21, 38.31], [7.84, 8.11, 37.75], [1.07, 0.31, 37.18], [10.25, 8.7, 36.89], [5.86, 9.45, 36.66], [9.18, 1.44, 35.95], [7.08, 0.13, 35.35], [7.44, 7.9, 35.12], [1.09, 6.54, 48.96], [2.89, 8.25, 49.04], [9.94, 4.01, 48.4], [4.18, 6.25, 47.95], [9.32, 7.91, 47.75], [7.92, 5.24, 47.23], [2.03, 7.47, 46.59], [10.34, 5.73, 46.59], [8.98, 3.12, 46.12], [8.25, 7.05, 45.45], [3.04, 5.36, 45.45], [3.83, 7.62, 44.81], [1.06, 6.52, 44.32], [9.29, 4.85, 44.23], [1.81, 8.84, 43.69], [9.08, 7.74, 43.12], [7.26, 6.0, 43.04], [2.84, 6.71, 42.55], [8.25, 3.94, 41.92], [10.07, 5.61, 41.9], [0.73, 7.87, 41.27], [8.13, 6.78, 40.77], [3.13, 8.48, 40.68], [1.8, 5.76, 40.12], [9.05, 4.63, 39.56], [4.21, 6.3, 39.44], [9.87, 6.99, 38.9], [2.05, 7.57, 38.33], [6.96, 5.88, 38.29], [0.74, 4.8, 37.82], [5.12, 7.06, 36.98], [3.17, 5.42, 37.24], [8.8, 5.97, 36.53], [2.9, 8.18, 36.03], [1.3, 5.55, 35.63], [9.84, 3.85, 35.39]], "largest_force_eV_per_A": 0.079}, "notes_on_the_results": {"warnings": ["Alone, the slab of NbO₂ has states deep in its gap, as a face that isn't fully reconstructed does. Its bare levels, the dipole and the work may therefore be far from a real surface's, and so may the line-up where the crystals hardly bond.", "The Fermi level has reached r²SCAN's own conduction band, whose carriers hold it back, so the barriers are less sure. The edges are read just behind the relaxed atoms."]}, "run_times": ["structure search with the learned potential PET-MAD and D3 (348 atoms): 2,313 s on 16 vCPUs (AMD EPYC).", "r²SCAN+rVV10 potentials and edges of a bulk crystal in our DFT code (48 atoms): 22 s on 16 vCPUs (AMD EPYC).", "HSE06 band edges of a bulk crystal in our DFT code (48 atoms): 22 s on 60 vCPUs (AMD EPYC).", "r²SCAN+rVV10 relaxation of a slab in our DFT code, 11 runs (108 to 348 atoms): 111 to 4,018 s each on 16 vCPUs (AMD EPYC, Intel Xeon).", "r²SCAN+rVV10 single point of a slab in our DFT code, 7 runs (108 to 348 atoms): 22 to 496 s each on 16 vCPUs (AMD EPYC)."]}